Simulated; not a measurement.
{"series": "Reactions with CH3CH2OH in the gas: protolysis, by its H–CH3CH2O, at a precursor's CH3O", "what_changes": "the precursor, which may be a fragment of one or the product of its earlier exchanges, and may never have been made", "about": "These values are gathered from the members' own records, and the series may have further members that aren't given here. A pair of members is compared in the methods that have both. The methods disagree on it if two put it in opposite orders, each by more than any stated margin, and it's otherwise too close to tell if one is within that margin. Signs are counted likewise. A percentage is null where the mean size is within the margin. Agreement between methods doesn't show that they're right.", "quantities": [{"quantity": "the reaction's enthalpy at 298 K, in kJ/mol", "methods_and_checks": ["Single points in def2-TZVPD in PySCF, on ωB97X-D3(BJ) structures (or in a few cases ωB97X-V's) that the learned potential OrbMol-v2 proposed, with harmonic thermal terms. Each is one reaction of free molecules in the gas, which was listed by rule, and the pair may react faster in another way. Against measurements on small molecules, ωB97M-V missed three of our five marks. Its reaction enthalpies are off by 7 kJ/mol on average (8%) in 27 cases with no transition metal, which passed, and by 20 (24%) in 14 with one, which missed. Its 16 rates of abstraction are off threefold on average, which passed. Its 12 other rates are off twentyfold, and their changes between like cases by 106%, which missed. The worst are its only two of transition metals: Ti(NMe2)4 with NH3 is ten million times too slow, for no known reason, and Fe(CO)4 with H2, which changes spin, 20,000 times too fast. Its 20 activation energies are off by 7 kJ/mol (42%), which missed. In that order CCSD(T), which lacks that Ti case, is off by 6%, 16%, elevenfold, eightfold and 21%. Four more cases have no calculated rate. Nearly all the rates are of silanes and germanes, and none is of Mo, W, Ru, Rh or Ir, nor of an exchange between centres, a silylation, an addition to an oxo or a transfer of O."], "members": [{"member": "Hf(CH3O)4 + CH3CH2OH → Hf(CH3CH2O)(CH3O)3 + CH3OH", "note": "Its own record has doubts.", "ωB97M-V": -0.6, "PW6B95-D3(BJ)": -0.2, "PBE0-D3(BJ)": -0.8, "r²SCAN-D4": -0.5}, {"member": "Si(OCH3)4 + CH3CH2OH → Si(OCH2CH3)(OCH3)3 + CH3OH", "ωB97M-V": -1.6, "PW6B95-D3(BJ)": -2.1, "PBE0-D3(BJ)": -1.7, "r²SCAN-D4": -1.2}], "agreement": {"margin": 4.0, "all methods": {"on_each_member's_sign": {"agree": 0, "disagree": 0, "too_close_to_tell": 2}, "on_each_pair's_order": {"agree": 0, "disagree": 0, "too_close_to_tell": 1}}, "PW6B95-D3(BJ) against ωB97M-V": {"on_each_member's_sign": {"agree": 0, "disagree": 0, "too_close_to_tell": 2}, "on_each_pair's_order": {"agree": 0, "disagree": 0, "too_close_to_tell": 1}, "mean_difference": -0.05, "mean_absolute_difference_as_percent_of_the_mean_size": null, "mean_absolute_difference_in_changes_between_members_as_percent_of_their_mean_size": null}, "PBE0-D3(BJ) against ωB97M-V": {"on_each_member's_sign": {"agree": 0, "disagree": 0, "too_close_to_tell": 2}, "on_each_pair's_order": {"agree": 0, "disagree": 0, "too_close_to_tell": 1}, "mean_difference": -0.15, "mean_absolute_difference_as_percent_of_the_mean_size": null, "mean_absolute_difference_in_changes_between_members_as_percent_of_their_mean_size": null}, "r²SCAN-D4 against ωB97M-V": {"on_each_member's_sign": {"agree": 0, "disagree": 0, "too_close_to_tell": 2}, "on_each_pair's_order": {"agree": 0, "disagree": 0, "too_close_to_tell": 1}, "mean_difference": 0.25, "mean_absolute_difference_as_percent_of_the_mean_size": null, "mean_absolute_difference_in_changes_between_members_as_percent_of_their_mean_size": null}}}, {"quantity": "the enthalpy of the fastest path's highest saddle over the free reactants at 298 K, in kJ/mol", "methods_and_checks": ["Single points in def2-TZVPD in PySCF, on ωB97X-D3(BJ) structures (or in a few cases ωB97X-V's) that the learned potential OrbMol-v2 proposed, with harmonic thermal terms. Each is one reaction of free molecules in the gas, which was listed by rule, and the pair may react faster in another way. Against measurements on small molecules, ωB97M-V missed three of our five marks. Its reaction enthalpies are off by 7 kJ/mol on average (8%) in 27 cases with no transition metal, which passed, and by 20 (24%) in 14 with one, which missed. Its 16 rates of abstraction are off threefold on average, which passed. Its 12 other rates are off twentyfold, and their changes between like cases by 106%, which missed. The worst are its only two of transition metals: Ti(NMe2)4 with NH3 is ten million times too slow, for no known reason, and Fe(CO)4 with H2, which changes spin, 20,000 times too fast. Its 20 activation energies are off by 7 kJ/mol (42%), which missed. In that order CCSD(T), which lacks that Ti case, is off by 6%, 16%, elevenfold, eightfold and 21%. Four more cases have no calculated rate. Nearly all the rates are of silanes and germanes, and none is of Mo, W, Ru, Rh or Ir, nor of an exchange between centres, a silylation, an addition to an oxo or a transfer of O."], "members": [{"member": "Hf(CH3O)4 + CH3CH2OH → Hf(CH3CH2O)(CH3O)3 + CH3OH", "note": "Its own record has doubts.", "ωB97M-V": -22.0, "PW6B95-D3(BJ)": -14.1, "PBE0-D3(BJ)": -22.9, "r²SCAN-D4": -30.5}, {"member": "Si(OCH3)4 + CH3CH2OH → Si(OCH2CH3)(OCH3)3 + CH3OH", "ωB97M-V": 77.8, "PW6B95-D3(BJ)": 78.9, "PBE0-D3(BJ)": 76.7, "r²SCAN-D4": 70.6}], "agreement": {"margin": 4.0, "all methods": {"on_each_member's_sign": {"agree": 2, "disagree": 0}, "on_each_pair's_order": {"agree": 1, "disagree": 0}}, "PW6B95-D3(BJ) against ωB97M-V": {"on_each_member's_sign": {"agree": 2, "disagree": 0}, "on_each_pair's_order": {"agree": 1, "disagree": 0}, "mean_difference": 4.5, "mean_absolute_difference_as_percent_of_the_mean_size": 9.0, "mean_absolute_difference_in_changes_between_members_as_percent_of_their_mean_size": 6.8}, "PBE0-D3(BJ) against ωB97M-V": {"on_each_member's_sign": {"agree": 2, "disagree": 0}, "on_each_pair's_order": {"agree": 1, "disagree": 0}, "mean_difference": -1.0, "mean_absolute_difference_as_percent_of_the_mean_size": 2.0, "mean_absolute_difference_in_changes_between_members_as_percent_of_their_mean_size": 0.2}, "r²SCAN-D4 against ωB97M-V": {"on_each_member's_sign": {"agree": 2, "disagree": 0}, "on_each_pair's_order": {"agree": 1, "disagree": 0}, "mean_difference": -7.85, "mean_absolute_difference_as_percent_of_the_mean_size": 15.7, "mean_absolute_difference_in_changes_between_members_as_percent_of_their_mean_size": 1.3}}}]}